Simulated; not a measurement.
{"property": "energy of slip along a plane", "host": "InP", "host_structure": "zinc-blende", "slip": "slip by 1/2[1 -1 0] on (1 1 0)", "series": ["The slip by 1/2[1 -1 0] on (1 1 0) in zinc-blende crystals", "Slip in zinc-blende InP"], "definition": "It's the generalised stacking-fault energy: the excess over the perfect crystal, for each unit of area, as the crystal above a plane slips on that below. Its highest value is the unstable fault energy, and isn't a dislocation's Peierls barrier. On the straight path the atoms and the cell relax only along the normal. Its second half mirrors its first. On the free path they also relax sideways, at right angles to the vector. No atom relaxes along the vector, and the plane keeps its smallest cell, so a lower route may exist.", "method": "r²SCAN, with plane waves and PAW, in a leaning periodic cell of 22 atoms with no vacuum, and one slip plane in its 23 Å. The learned potential PET-MAD mapped 165 shifts, up to 1.5 Å to either side of the straight path. Its lowest route gave the free path's starts. The plane waves faded out smoothly about a cutoff of 360 eV, with Gaussian smearing of 0.05 eV, and energies are taken to zero width. It was relaxed on 7×5×2 (generalised) k-points, and its energy is on 11×8×4 (generalised). The DFT code's search for lower electronic states ran on each final structure, and included magnetic ones. HSE06, PBEsol and LDA repeated the highest points as single points on r²SCAN's structures, at 300, 300 and 300 eV. The structures were scaled by 0.995 for PBEsol and 0.987 for LDA, which brings the pure host to that functional's own volume. HSE06 took the coarser mesh, and its energies add r²SCAN's change from that to the finer one. There is no spin–orbit coupling, and no vibration or temperature. Neighbours are listed out to 3.12 Å, or to 1.22 times the nearest one's distance if that is more.", "known_errors": "The energy of slip hasn't been checked against measurements. Cells half as long again moved six curves' tops by 0.3% on average. A search on a wider grid, with about four times the points, found no lower unbroken path for any of 20 curves drawn at random.", "geometry_r2SCAN": {"vector_in_the_printed_cells_ang": [4.177, 0.0, 0.0], "its_length_ang": 4.177, "gap_between_the_atomic_planes_ang": 2.088}, "straight_path": {"highest_energy_mJ_per_m2": {"r2SCAN": 1259, "HSE06": 1299, "PBEsol": 1131, "LDA": 1179}, "agreement": "The methods agree on the sign. They span 168, or 14% of their mean size.", "its_share_of_the_vector": 0.5, "steepest_slope_r2SCAN_GPa": 10.15, "curve_r2SCAN": {"share_of_the_vector": [0.062, 0.125, 0.188, 0.25, 0.312, 0.375, 0.438, 0.5], "energy_mJ_per_m2": [27.0, 108, 245, 437, 676, 938, 1165, 1259], "restoring_stress_GPa": [2.07, 4.17, 6.3, 8.33, 9.85, 9.88, 6.78, 0.0], "expansion_along_the_normal_ang": [-0.01, -0.04, -0.08, -0.14, -0.19, -0.22, -0.2, -0.15], "gap_on_the_mesh_eV": [1.08, 1.07, 1.04, 0.99, 0.88, 0.72, 0.53, 0.47], "shortest_distance_across_the_plane_ang": ["In–P 2.56", "P–In 2.58", "In–P 2.60", "In–P 2.65", "In–P 2.72", "In–P 2.84", "In–P 3.02", "In–P 3.23"]}, "at_the_highest_point_r2SCAN": {"on_the_coarser_mesh_mJ_per_m2": 1260, "nearest_inequivalent_atoms": [{"element": "In", "height_ang": -1.18, "neighbours_ang": "1 P at 2.499, 2 P at 2.566", "bader_charge_e": 0.97}, {"element": "P", "height_ang": -0.98, "neighbours_ang": "3 In at 2.567", "bader_charge_e": -0.97}, {"element": "P", "height_ang": 0.78, "neighbours_ang": "3 In at 2.567", "bader_charge_e": -0.97}, {"element": "In", "height_ang": 0.98, "neighbours_ang": "1 P at 2.499, 2 P at 2.566", "bader_charge_e": 0.97}, {"element": "In", "height_ang": 2.89, "neighbours_ang": "2 P at 2.560, 1 P at 2.569, 1 P at 2.598", "bader_charge_e": 0.94}, {"element": "P", "height_ang": 3.0, "neighbours_ang": "1 In at 2.499, 1 In at 2.551, 2 In at 2.560", "bader_charge_e": -0.95}], "cell_ang": [[4.177, 0.0, 0.0], [0.0, 5.907, 0.0], [0.0, -2.953, 22.823]], "atoms_ang": ["In 2.088 2.953 1.119", "P 0.000 4.430 1.131", "In 0.000 0.000 3.232", "P 2.088 1.477 3.202", "In 2.088 2.953 5.269", "P 0.000 4.430 5.326", "In 0.000 0.000 7.463", "P 2.088 1.477 7.349", "In 2.088 2.953 9.365", "P 0.000 4.430 9.565", "In 2.088 0.000 11.532", "P 0.000 1.477 11.332", "In 0.000 2.953 13.435", "P 2.088 -1.477 13.548", "In 2.088 0.000 15.628", "P 0.000 1.477 15.572", "In 0.000 2.953 17.666", "P 2.088 -1.477 17.695", "In 2.088 0.000 19.779", "P 0.000 1.477 19.767", "In 0.000 2.953 21.860", "P 2.088 -1.477 21.860"]}}, "free_path": {"highest_energy_mJ_per_m2": {"r2SCAN": 1208, "HSE06": 1238, "PBEsol": 1094, "LDA": 1148}, "agreement": "The methods agree on the sign. They span 144, or 12% of their mean size.", "its_share_of_the_vector": 0.5, "curve_r2SCAN": {"share_of_the_vector": [0.062, 0.125, 0.188, 0.25, 0.312, 0.375, 0.438, 0.5, 0.562, 0.625, 0.688, 0.75, 0.812, 0.875, 0.938], "energy_mJ_per_m2": [26.9, 108, 241, 424, 649, 894, 1120, 1208, 1120, 894, 649, 424, 241, 108, 26.9], "restoring_stress_GPa": [2.06, 4.11, 6.09, 7.89, 9.17, 9.39, 7.24, 0.0, -7.24, -9.39, -9.17, -7.89, -6.09, -4.11, -2.06], "expansion_along_the_normal_ang": [-0.01, -0.03, -0.06, -0.1, -0.16, -0.21, -0.23, -0.05, -0.23, -0.21, -0.16, -0.1, -0.06, -0.03, -0.01], "move_to_the_side_ang": [0.0, 0.0, 0.0, 0.0, 0.0, 0.0, 0.0, 0.0, 0.0, 0.0, 0.0, 0.0, 0.0, 0.0, 0.0], "gap_on_the_mesh_eV": [1.13, 1.12, 1.09, 1.03, 0.94, 0.79, 0.4, 0.84, 0.4, 0.79, 0.94, 1.03, 1.09, 1.12, 1.13], "shortest_distance_across_the_plane_ang": ["In–P 2.56", "P–In 2.57", "In–P 2.59", "P–In 2.63", "P–In 2.68", "In–P 2.76", "P–In 2.93", "In–P 3.35", "P–In 2.93", "In–P 2.76", "P–In 2.68", "P–In 2.63", "In–P 2.59", "P–In 2.57", "In–P 2.56"]}, "at_the_highest_point_r2SCAN": {"on_the_coarser_mesh_mJ_per_m2": 1208, "nearest_inequivalent_atoms": [{"element": "In", "height_ang": -1.43, "neighbours_ang": "1 P at 2.520, 2 P at 2.563", "bader_charge_e": 0.95}, {"element": "P", "height_ang": -1.07, "neighbours_ang": "1 In at 2.536, 2 In at 2.563", "bader_charge_e": -0.93}, {"element": "P", "height_ang": 0.71, "neighbours_ang": "1 In at 2.537, 2 In at 2.563", "bader_charge_e": -0.93}, {"element": "In", "height_ang": 1.07, "neighbours_ang": "1 P at 2.520, 2 P at 2.563", "bader_charge_e": 0.95}, {"element": "In", "height_ang": 2.86, "neighbours_ang": "1 P at 2.537, 2 P at 2.553, 1 P at 2.578", "bader_charge_e": 0.94}, {"element": "P", "height_ang": 2.97, "neighbours_ang": "1 In at 2.520, 2 In at 2.553, 1 In at 2.572", "bader_charge_e": -0.96}], "cell_ang": [[4.177, 0.0, 0.0], [0.0, 5.907, 0.0], [0.0, -2.958, 22.923]], "atoms_ang": ["In 2.088 2.937 1.069", "P 0.000 4.413 1.074", "In 0.000 -0.022 3.170", "P 2.088 1.455 3.154", "In 2.088 2.947 5.226", "P 0.000 4.422 5.265", "In 0.000 -0.044 7.402", "P 2.088 1.421 7.296", "In 2.088 3.077 9.195", "P 0.000 4.519 9.553", "In 2.088 0.123 11.696", "P 0.000 1.565 11.337", "In 0.000 2.908 13.489", "P 2.088 -1.534 13.595", "In 2.088 -0.008 15.665", "P 0.000 1.466 15.625", "In 0.000 2.929 17.721", "P 2.088 -1.501 17.736", "In 2.088 -0.020 19.822", "P 0.000 1.457 19.816", "In 0.000 2.931 21.907", "P 2.088 -1.500 21.907"]}}, "perfect_crystal_r2SCAN": {"space_group": "F-43m (216)", "unstrained_cell_to_which_the_indices_refer": {"a_ang": 5.907, "b_ang": 5.907, "c_ang": 5.907, "alpha": 90.0, "beta": 90.0, "gamma": 90.0}, "bulk_modulus_at_fixed_shape_and_sites_GPa": 68, "unstrained_gap_eV": 1.03, "atoms": [{"element": "In", "neighbours_ang": "4 P at 2.558", "bader_charge_e": 0.98}, {"element": "P", "neighbours_ang": "4 In at 2.558", "bader_charge_e": -0.98}]}, "run_times": ["r²SCAN relaxation of the perfect crystal, in the DFT code (2 atoms): 7 s on 8 vCPUs (AMD EPYC).", "a search of paths of slip on the learned potential PET-MAD (12 atoms): 24 s on 16 vCPUs (AMD EPYC).", "r²SCAN single points of the perfect crystal, in the DFT code (22 atoms): 138 s on 8 vCPUs (AMD EPYC 9755).", "r²SCAN relaxations and single points along a slip, in the DFT code, 3 runs (22 atoms): 190 to 3,027 s each on 16 vCPUs (Intel Xeon 6975P-C).", "HSE06 single points on r²SCAN's structures, in the DFT code (22 atoms): 307 s on 16 vCPUs (Intel Xeon 6975P-C).", "PBEsol search for the perfect crystal's volume, in the DFT code (2 atoms): 4 s on 8 vCPUs (AMD EPYC).", "PBEsol single points on r²SCAN's structures, in the DFT code (22 atoms): 164 s on 16 vCPUs (AMD EPYC 9755).", "LDA search for the perfect crystal's volume, in the DFT code (2 atoms): 4 s on 8 vCPUs (AMD EPYC).", "LDA single points on r²SCAN's structures, in the DFT code (22 atoms): 146 s on 16 vCPUs (AMD EPYC 9755)."]}